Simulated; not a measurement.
{"formula": "Ba3PAt2", "space_group": "C2/m", "property": "plasma frequency and Fermi velocity", "method": {"name": "r²SCAN+rVV10", "program": "The DFT code and BoltzTraP2 26.3.1", "known_error": "In our tests on 28 metals, its plasma frequencies missed the measured ones by 13% in the median and were mostly too high, most of all in the magnets Fe and FeSn, at 1.7 and 2.6 times the measured."}, "notes": ["BoltzTraP2 interpolated the bands from 336 irreducible k-points. The sums over the Fermi surface are at 300 K, without spin–orbit coupling. The plasma frequency is Drude's, unscreened. All electrons are taken to have one mean free path λ, which isn't calculated. Correlations that make electrons heavier are left out.", "The remaining notes are on the crystal's structure and ground state.", "Nearly all the compounds of At from which the hull is built are copies of like elements' compounds, so a missing competing phase is likelier than usual.", "Spin–orbit coupling, left out unless a result names it, is strong in At. In our r²SCAN tests it raised four astatides' formation energies by 0.2 eV per At atom, lowered KAtF₄'s by as much, and narrowed the astatides' gaps by up to 0.9 eV."], "values": {"plasma_frequency_eV": 2.42, "rms_fermi_velocity_1e5_m_per_s": 4.41, "resistivity_times_mean_free_path_1e-16_ohm_m2": 38.7, "lowest_plasma_frequency_eV": 2.07, "highest_plasma_frequency_eV": 2.58, "resistivity_times_mean_free_path_along_best_axis_1e-16_ohm_m2": 34.0, "resistivity_times_mean_free_path_along_worst_axis_1e-16_ohm_m2": 50.2}, "structure": {"cell": {"a": 8.385, "b": 14.474, "c": 8.752, "beta": 108.52}, "sites": [["Ba", "4i", 0.298, 0, 0.7951], ["Ba", "8j", 0.2449, 0.317, 0.7866], ["P", "4g", 0, 0.3314, 0], ["At", "2a", 0, 0, 0], ["At", "2d", 0, 0.5, 0.5], ["At", "4h", 0, 0.1537, 0.5]], "relaxed_in": "r²SCAN+rVV10", "starting_structure": "a guess, made by putting other elements into another crystal's structure, with its cell estimated from like compounds, by learned potentials and a fit to DFT's volumes"}, "ground_state": {"method": "r²SCAN+rVV10", "program": "dft", "energy_above_hull_meV_per_atom": 0, "magnetic_order": "none"}, "notes_on_the_results": {"notes": ["The plasma frequency is 2.58 eV along a, 2.58 along b and 2.07 normal to the ab plane, with a root mean square of 2.42. On their own k-mesh, these sums have 0.48 states per eV and atom at the Fermi level.", "The resistivity times λ is 34.0 × 10⁻¹⁶ Ω m² along b, 35.6 along a and 50.2 normal to the ab plane, with a harmonic mean of 38.7."]}, "run_times": {"this_property": ["r²SCAN+rVV10 single point with band energies, 5 runs (12 atoms, 100 k-points): from 38 s (bands at 53 k-points) to 2.6 min (bands at 320 k-points) on 16 vCPUs (Intel Xeon), summing to 8.4 min.", "BoltzTraP2, band interpolation and Boltzmann transport, 3 runs (12 atoms, 4 bands): from 2 s (53 irreducible k-points) to 2 s (336 irreducible k-points) on 4 vCPUs (AMD EPYC), summing to 6 s.", "Together these used 2.3 vCPU-hours."]}}